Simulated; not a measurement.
{"material": "P4₂/mnm TiO₂(110) on Fmmm Cs₂P₃(111)", "family": "junctions of semiconductors and insulators", "design": {"substrate": "Cs2P3", "film": "TiO2", "fit": 1}, "method": "One abrupt interface between two stoichiometric slabs in vacuum, at 0 K, with the film strained to the substrate. Indices are on the axes of each space group's standard setting. Each crystal was relaxed beforehand in r²SCAN+rVV10 in VASP. The learned potential PET-MAD ranked its faces and endings, and with D3 chose the arrangement, and but for magnetic metals and some other magnets set the film's thinning and inner displacements and each slab's far face, which DFT holds as they are. r²SCAN+rVV10 in our DFT code (PAW, 480 eV, dipole correction) relaxed up to 6 Å on each side of the interface, and the same atoms of each slab alone, for up to three pairs of endings. The values are those of the pair with the highest work of separation less the cost of its two cuts, which is the potential's less what the bare slabs gain in DFT. Band edges are those of the unstrained bulk crystals in HSE06, plus any spin–orbit shift from r²SCAN in VASP, lined up by the atoms' potentials in each slab's middle, and followed to the interface along any field there.", "check_against_measurements": {"summary": "The valence offsets were compared with published measurements on 103 pairs, whatever face was measured, and the conduction offsets on 40, many of them derived from measured gaps. They were 0.91 and 0.93 eV off (root mean square). Half of the valence offsets were within 0.38 eV, but 19 missed by over 1 eV, and the worst by 3.9 eV. Sorted afterwards, those with a face that is said to be made neutral by a partly filled plane, or with a warning of a field, did no better than predicting no change, and those with a gap of over 6 eV were about 1.2 eV off. The work and the dipole are unchecked. About a fifth of the library was added after this comparison: most of its magnets, ordered alloys and semimetals, every crystal of over 24 atoms, and those with Pr, Nd or a noble gas.", "properties": {"valence offset": {"bar": "missed, with a mean error in a change of 0.92 eV, against a bar of 0.35 and 1.76 for predicting no change", "least_change_taken_as_resolved": "0.95 eV"}, "conduction offset": {"bar": "missed, with a mean error in a change of 0.70 eV, against a bar of 0.35 and 1.42 for predicting no change", "least_change_taken_as_resolved": "0.95 eV"}}}, "known_limit": "Our DFT code often warns that a k-mesh, which is shifted off Γ, lacks the crystal's symmetry. For 107 bulk crystals with that warning, the HSE06 gaps were within 0.1 eV of VASP's. Its effect on the slabs is untested.", "warnings": ["Nothing tests how far the two crystals would react in time, or whether this interface could be grown. Other faces, endings or oxygen contents can give very different values."], "caution": "Some of these results are doubtful; see the notes after them.", "substrate": {"formula": "Cs2P3", "space_group": "Fmmm", "lattice_lengths_A": [9.42, 9.976, 14.971], "face": "(111)", "cells_in_the_ending": 1, "outer_planes_before_relaxing": "Cs₂P, P₂ at 1.0 Å, P₂ at 2.6 Å", "on_the_relaxed_bare_face": "each element's outermost atom lies at a depth of 0.0 Å for Cs and 0.1 Å for P", "hse06_gap_eV": 1.39, "r2scan_rvv10_gap_without_spin_orbit_coupling_eV": 1.02, "spin_orbit_coupling_included": true, "bare_ionisation_energy_eV": 2.68, "bare_electron_affinity_eV": 1.29}, "film": {"formula": "TiO2", "space_group": "P4_2/mnm", "lattice_lengths_A": [4.587, 4.587, 2.957], "face": "(110)", "cells_in_the_ending": 1, "outer_planes_before_relaxing": "O, Ti₂O₂ at 1.3 Å, O at 2.5 Å", "on_the_relaxed_bare_face": "each element's outermost atom lies at a depth of 0.0 Å for O and 1.0 Å for Ti", "note": "The lattice lengths are the unstrained crystal's, and the bare levels the strained film's.", "hse06_gap_eV": 3.37, "r2scan_rvv10_gap_without_spin_orbit_coupling_eV": 2.21, "spin_orbit_coupling_included": false, "bare_ionisation_energy_eV": 8.05, "bare_electron_affinity_eV": 4.67}, "fit": "3 cells of TiO₂(110) on 1 of Cs₂P₃(111), with [1-1-1] along [1-10], in 56.5 Å² and 148 atoms; the film is strained by +2.0% and −3.8% in the plane and −0.2% along its normal", "values": {"valence_offset_eV": -2.8, "conduction_offset_eV": -0.81, "work_of_separation_J_per_m2": 0.52, "shortest_distance_across_A": 2.97, "interface_dipole_eV": 2.57, "alignment": "staggered (type II), with the lower conduction edge in TiO₂ and the higher valence edge in Cs₂P₃"}, "standard_errors": {"valence_offset_eV": 0.2, "conduction_offset_eV": 0.2, "interface_dipole_eV": 0.2}, "definitions": {"valence_offset_eV": "The film's valence edge less the substrate's.", "conduction_offset_eV": "The film's conduction edge less the substrate's.", "work_of_separation_J_per_m2": "The energy to part the interface into two relaxed slabs, with the film still strained.", "shortest_distance_across_A": "The shortest distance between an atom of the substrate and one of the film.", "interface_dipole_eV": "How far joining raises the film's levels against the substrate's, from where a common vacuum level puts them.", "standard_errors": "Rough allowances for tied endings, a field in a slab, charge in r²SCAN's bands or a semimetal's gap on the k-mesh. They aren't statistical, and leave out the method's own error."}, "search": ["the learned potential PET-MAD, with D3's dispersion, relaxed 32 placings, and has a work of separation of 0.92 J/m² for this one", "Cs₂P₃ ends, before relaxing and in one cell of its face, in Cs₂P, P₂ at 1.0 Å, P₂ at 2.6 Å", "TiO₂ ends, before relaxing and in one cell of its face, in O, Ti₂O₂ at 1.3 Å, O at 2.5 Å"], "other_endings": [], "bonding": "shortest distance across 2.97 Å (O–Cs, the film's atom first); contacts within 1.17 times their covalent radii and 0.7 Å of both atoms' shortest: O–Cs 10.6 per nm² at 2.97–3.46 Å", "structure": {"cell_A": [[6.86, 0.0, 0.0], [3.234, 8.232, 0.0], [0.0, 0.0, 57.6]], "symbols": "Cs P Cs P P P P Cs P Cs Cs P Cs P P P P Cs P Cs Cs P Cs P P P P Cs P Cs Cs P Cs P P P P Cs P Cs O Ti Ti O O O O Ti Ti O O O O Ti Ti O O O O Ti Ti O O O O Ti Ti O O O O Ti Ti O O O O Ti Ti O O O O Ti Ti O O O O Ti Ti O O O O Ti Ti O O O O Ti Ti O O O O Ti Ti O O O O Ti Ti O O O O Ti Ti O O O O Ti Ti O O O O Ti Ti O O O O Ti Ti O O O O Ti Ti O O O", "substrate_atoms": 40, "positions_from_the_learned_potential_A": [[3.48, 2.45, 7.05], [6.86, 1.28, 7.19], [5.48, 6.58, 7.44], [8.86, 7.98, 8.04], [6.84, 3.25, 8.02], [4.33, 0.21, 9.68], [5.6, 3.7, 9.73], [2.17, 5.14, 10.45], [4.32, 2.18, 10.55], [0.84, 0.96, 10.7], [7.22, 7.94, 13.31], [3.72, 6.71, 13.43], [5.88, 3.72, 13.54], [2.45, 5.16, 14.2], [0.49, 0.43, 14.32], [8.04, 5.59, 15.88], [6.07, 0.85, 16.0], [2.64, 2.3, 16.66], [8.04, 7.54, 16.77], [4.54, 6.3, 16.89], [7.61, 5.09, 19.53], [4.11, 3.86, 19.66], [6.27, 0.87, 19.77], [2.84, 2.31, 20.43], [4.11, 5.81, 20.55], [1.57, 2.74, 22.11], [2.84, 6.24, 22.23], [6.27, 7.68, 22.89], [8.43, 4.69, 23.0], [4.93, 3.45, 23.12], [1.15, 2.23, 25.74], [4.56, 0.98, 25.84], [3.08, 6.23, 26.15], [6.52, 7.69, 26.63], [4.57, 2.91, 26.72], [5.3, 8.13, 28.32], [3.27, 3.36, 28.34], [6.59, 4.76, 29.57], [2.07, 1.84, 29.19], [5.46, 0.61, 29.6], [7.67, 6.76, 50.55], [3.64, 8.13, 49.04], [7.07, 8.13, 49.51], [5.59, 0.77, 49.38], [0.88, 1.77, 49.38], [7.68, 6.75, 48.0], [3.64, 8.13, 47.26], [7.69, 6.76, 46.17], [6.67, 1.27, 45.89], [1.49, 2.11, 46.05], [4.98, 0.42, 46.04], [3.64, 8.13, 44.74], [7.67, 6.75, 44.04], [3.64, 8.13, 42.77], [7.07, 8.13, 42.77], [5.55, 0.75, 42.77], [0.92, 1.79, 42.77], [7.68, 6.76, 41.5], [3.64, 8.13, 40.81], [7.68, 6.76, 39.54], [6.67, 1.27, 39.54], [1.52, 2.12, 39.54], [4.95, 0.42, 39.53], [3.64, 8.13, 38.26], [7.67, 6.75, 37.57], [3.65, 8.14, 36.2], [7.08, 8.14, 36.43], [5.53, 0.74, 36.27], [0.94, 1.79, 36.27], [7.67, 6.75, 35.05], [3.65, 8.12, 34.32], [7.68, 6.77, 33.29], [6.61, 1.42, 32.93], [1.55, 2.16, 32.91], [4.9, 0.41, 32.86], [3.62, 8.19, 31.76], [3.23, 1.27, 50.55], [6.06, 2.64, 49.04], [2.63, 2.64, 49.51], [4.38, 3.51, 49.38], [6.53, 4.51, 49.38], [3.23, 1.27, 48.0], [6.06, 2.64, 47.26], [3.24, 1.27, 46.17], [5.46, 4.02, 45.89], [7.14, 4.86, 46.05], [3.77, 3.17, 46.04], [6.06, 2.64, 44.74], [3.23, 1.27, 44.04], [6.06, 2.64, 42.77], [2.63, 2.64, 42.77], [4.34, 3.49, 42.77], [6.57, 4.53, 42.77], [3.23, 1.27, 41.5], [6.06, 2.64, 40.81], [3.23, 1.27, 39.54], [5.46, 4.01, 39.54], [7.17, 4.87, 39.54], [3.74, 3.16, 39.53], [6.06, 2.64, 38.26], [3.23, 1.27, 37.57], [6.06, 2.65, 36.27], [2.63, 2.65, 36.43], [4.32, 3.48, 36.28], [6.59, 4.53, 36.28], [3.23, 1.26, 35.03], [6.06, 2.64, 34.33], [3.21, 1.27, 33.27], [5.39, 4.14, 32.94], [7.22, 4.9, 32.83], [3.7, 3.14, 32.91], [6.03, 2.68, 31.76], [2.02, 4.01, 50.55], [4.85, 5.38, 49.04], [8.28, 5.39, 49.51], [3.17, 6.25, 49.38], [5.32, 7.26, 49.38], [2.02, 4.01, 48.0], [4.85, 5.38, 47.26], [2.03, 4.01, 46.17], [4.26, 6.76, 45.89], [5.93, 7.6, 46.05], [2.56, 5.91, 46.04], [4.85, 5.38, 44.74], [2.02, 4.01, 44.04], [4.85, 5.38, 42.77], [8.28, 5.38, 42.77], [3.13, 6.24, 42.77], [5.36, 7.28, 42.77], [2.03, 4.01, 41.5], [4.85, 5.38, 40.81], [2.03, 4.01, 39.54], [4.25, 6.76, 39.54], [5.96, 7.61, 39.54], [2.53, 5.9, 39.53], [4.85, 5.38, 38.26], [2.02, 4.01, 37.57], [4.86, 5.4, 36.24], [8.29, 5.39, 36.44], [3.11, 6.22, 36.27], [5.38, 7.28, 36.27], [2.02, 4.02, 35.04], [4.87, 5.36, 34.33], [2.04, 4.03, 33.28], [4.19, 6.89, 32.83], [6.0, 7.63, 32.88], [2.49, 5.91, 32.9], [4.83, 5.41, 31.78]], "relaxed_positions_A": [[3.48, 2.45, 7.05], [6.86, 1.28, 7.19], [5.48, 6.58, 7.44], [8.86, 7.98, 8.04], [6.84, 3.25, 8.02], [4.33, 0.21, 9.68], [5.6, 3.7, 9.73], [2.17, 5.14, 10.45], [4.32, 2.18, 10.55], [0.84, 0.96, 10.7], [7.22, 7.94, 13.31], [3.72, 6.71, 13.43], [5.88, 3.72, 13.54], [2.45, 5.16, 14.2], [0.49, 0.43, 14.32], [8.04, 5.59, 15.88], [6.07, 0.85, 16.0], [2.64, 2.3, 16.66], [8.04, 7.54, 16.77], [4.54, 6.3, 16.89], [7.61, 5.09, 19.53], [4.11, 3.86, 19.66], [6.27, 0.87, 19.77], [2.84, 2.31, 20.43], [4.11, 5.81, 20.55], [1.57, 2.74, 22.11], [2.84, 6.24, 22.23], [6.27, 7.68, 22.89], [8.43, 4.69, 23.0], [4.93, 3.45, 23.12], [1.21, 2.22, 25.78], [4.59, 0.98, 25.85], [3.09, 6.23, 26.09], [6.56, 7.66, 26.66], [4.6, 2.93, 26.75], [5.33, 8.1, 28.37], [3.3, 3.37, 28.4], [6.56, 4.75, 29.44], [2.13, 1.8, 29.28], [5.5, 0.61, 29.45], [7.66, 6.76, 50.56], [3.63, 8.13, 49.04], [7.06, 8.14, 49.52], [5.58, 0.77, 49.39], [0.86, 1.77, 49.39], [7.66, 6.76, 48.01], [3.62, 8.13, 47.27], [7.67, 6.76, 46.17], [6.66, 1.28, 45.9], [1.48, 2.12, 46.05], [4.96, 0.43, 46.05], [3.63, 8.14, 44.74], [7.66, 6.76, 44.05], [3.63, 8.13, 42.78], [7.06, 8.14, 42.78], [5.54, 0.76, 42.78], [0.9, 1.79, 42.78], [7.66, 6.76, 41.51], [3.63, 8.13, 40.81], [7.66, 6.76, 39.54], [6.65, 1.28, 39.54], [1.5, 2.13, 39.54], [4.94, 0.42, 39.54], [3.63, 8.14, 38.27], [7.66, 6.76, 37.58], [3.63, 8.13, 36.19], [7.06, 8.15, 36.41], [5.52, 0.75, 36.29], [0.92, 1.8, 36.27], [7.67, 6.77, 35.03], [3.61, 8.12, 34.32], [7.66, 6.78, 33.26], [6.61, 1.37, 32.89], [1.52, 2.17, 32.94], [4.88, 0.41, 32.83], [3.61, 8.19, 31.77], [3.22, 1.28, 50.56], [6.05, 2.65, 49.04], [2.61, 2.65, 49.52], [4.37, 3.52, 49.39], [6.51, 4.52, 49.39], [3.22, 1.27, 48.01], [6.04, 2.65, 47.27], [3.23, 1.28, 46.17], [5.45, 4.02, 45.9], [7.13, 4.86, 46.05], [3.75, 3.18, 46.05], [6.05, 2.65, 44.74], [3.22, 1.27, 44.05], [6.05, 2.65, 42.78], [2.62, 2.65, 42.78], [4.33, 3.5, 42.78], [6.55, 4.54, 42.78], [3.22, 1.28, 41.51], [6.04, 2.65, 40.81], [3.22, 1.27, 39.54], [5.44, 4.02, 39.54], [7.15, 4.87, 39.54], [3.73, 3.17, 39.54], [6.05, 2.65, 38.27], [3.22, 1.27, 37.58], [6.05, 2.65, 36.23], [2.62, 2.65, 36.39], [4.31, 3.49, 36.29], [6.57, 4.54, 36.28], [3.23, 1.28, 35.01], [6.02, 2.64, 34.33], [3.2, 1.29, 33.23], [5.38, 4.1, 32.9], [7.19, 4.9, 32.84], [3.67, 3.16, 32.87], [6.03, 2.68, 31.77], [2.01, 4.02, 50.56], [4.84, 5.39, 49.04], [8.26, 5.39, 49.52], [3.16, 6.26, 49.39], [5.3, 7.26, 49.39], [2.01, 4.02, 48.01], [4.83, 5.39, 47.27], [2.02, 4.02, 46.17], [4.24, 6.77, 45.9], [5.92, 7.61, 46.05], [2.54, 5.92, 46.05], [4.84, 5.39, 44.74], [2.01, 4.02, 44.05], [4.84, 5.39, 42.78], [8.27, 5.39, 42.78], [3.12, 6.24, 42.78], [5.34, 7.28, 42.78], [2.01, 4.02, 41.51], [4.83, 5.39, 40.81], [2.01, 4.02, 39.54], [4.23, 6.76, 39.54], [5.94, 7.62, 39.54], [2.52, 5.91, 39.54], [4.84, 5.39, 38.27], [2.01, 4.02, 37.58], [4.84, 5.39, 36.21], [8.27, 5.39, 36.42], [3.1, 6.24, 36.29], [5.36, 7.28, 36.27], [2.01, 4.03, 35.03], [4.83, 5.37, 34.32], [2.01, 4.04, 33.25], [4.19, 6.85, 32.82], [5.97, 7.63, 32.9], [2.46, 5.91, 32.87], [4.83, 5.42, 31.77]], "largest_force_eV_per_A": 0.037}, "notes_on_the_results": {"warnings": ["The slab of TiO₂ carries a field, by which its levels are put 0.17 eV lower at the interface than in its middle. The values are less sure for that.", "In r²SCAN's narrower gaps the two crystals' bands overlap, so charge that passes between them may make the offsets too small."]}, "run_times": ["structure search with the learned potential PET-MAD and D3 (148 atoms): 447 s on 16 vCPUs (AMD EPYC).", "r²SCAN+rVV10 potentials and edges of a bulk crystal in our DFT code, 2 runs (6 to 10 atoms): 4 to 7 s each on 16 vCPUs (AMD EPYC).", "HSE06 band edges of a bulk crystal in our DFT code, 2 runs (6 to 10 atoms): 6 to 12 s each on 16 vCPUs (AMD EPYC, Intel Xeon).", "r²SCAN+rVV10 relaxation of a slab in our DFT code, 3 runs (40 to 148 atoms): 50 to 443 s each on 16 vCPUs (AMD EPYC).", "r²SCAN+rVV10 single point of a slab in our DFT code, 3 runs (40 to 148 atoms): 32 to 275 s each on 16 vCPUs (AMD EPYC)."]}